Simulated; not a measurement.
{"material": "P4mm BaTiO₃(110) on I4₁/amd NbBO₄(100)", "family": "junctions of semiconductors and insulators", "design": {"substrate": "NbBO4", "film": "BaTiO3", "fit": 1}, "method": "One abrupt interface between two stoichiometric slabs in vacuum, at 0 K, with the film strained to the substrate. Indices are on the axes of each space group's standard setting. Each crystal was relaxed beforehand in r²SCAN+rVV10 in VASP. The learned potential PET-MAD ranked its faces and endings, and with D3 chose the arrangement, and but for magnetic metals and some other magnets set the film's thinning and inner displacements and each slab's far face, which DFT holds as they are. r²SCAN+rVV10 in our DFT code (PAW, 480 eV, dipole correction) relaxed up to 6 Å on each side of the interface, and the same atoms of each slab alone, for up to three pairs of endings. The values are those of the pair with the highest work of separation less the cost of its two cuts, which is the potential's less what the bare slabs gain in DFT. Band edges are those of the unstrained bulk crystals in HSE06, plus any spin–orbit shift from r²SCAN in VASP, lined up by the atoms' potentials in each slab's middle, and followed to the interface along any field there.", "check_against_measurements": {"summary": "The valence offsets were compared with published measurements on 103 pairs, whatever face was measured, and the conduction offsets on 40, many of them derived from measured gaps. They were 0.91 and 0.93 eV off (root mean square). Half of the valence offsets were within 0.38 eV, but 19 missed by over 1 eV, and the worst by 3.9 eV. Sorted afterwards, those with a face that is said to be made neutral by a partly filled plane, or with a warning of a field, did no better than predicting no change, and those with a gap of over 6 eV were about 1.2 eV off. The work and the dipole are unchecked. About a fifth of the library was added after this comparison: most of its magnets, ordered alloys and semimetals, every crystal of over 24 atoms, and those with Pr, Nd or a noble gas.", "properties": {"valence offset": {"bar": "missed, with a mean error in a change of 0.92 eV, against a bar of 0.35 and 1.76 for predicting no change", "least_change_taken_as_resolved": "0.95 eV"}, "conduction offset": {"bar": "missed, with a mean error in a change of 0.70 eV, against a bar of 0.35 and 1.42 for predicting no change", "least_change_taken_as_resolved": "0.95 eV"}}}, "warnings": ["Nothing tests how far the two crystals would react in time, or whether this interface could be grown. Other faces, endings or oxygen contents can give very different values."], "caution": "Some of these results are doubtful; see the notes after them.", "substrate": {"formula": "NbBO4", "space_group": "I4_1/amd", "lattice_lengths_A": [6.216, 6.216, 5.482], "face": "(100)", "cells_in_the_ending": 1, "outer_planes_before_relaxing": "O₂, Nb₂B₂O₄ at 1.1 Å, O₂ at 2.2 Å", "on_the_relaxed_bare_face": "each element's outermost atom lies at a depth of 0.0 Å for O, 1.0 Å for B and 1.1 Å for Nb", "hse06_gap_eV": 4.3, "r2scan_rvv10_gap_without_spin_orbit_coupling_eV": 3.18, "spin_orbit_coupling_included": true, "bare_ionisation_energy_eV": 8.84, "bare_electron_affinity_eV": 4.53}, "film": {"formula": "BaTiO3", "space_group": "P4mm", "lattice_lengths_A": [3.976, 3.976, 4.038], "face": "(110)", "cells_in_the_ending": 1, "outer_planes_before_relaxing": "O, BaTiO at 1.4 Å, O₂ at 2.8 Å (the cut goes through a plane of O₂, and leaves it partly filled, with O)", "on_the_relaxed_bare_face": "each element's outermost atom lies at a depth of 0.0 Å for O, 1.0 Å for Ba and 1.3 Å for Ti", "note": "The lattice lengths are the unstrained crystal's, and the bare levels the strained film's.", "hse06_gap_eV": 3.28, "r2scan_rvv10_gap_without_spin_orbit_coupling_eV": 2.21, "spin_orbit_coupling_included": true, "bare_ionisation_energy_eV": 7.04, "bare_electron_affinity_eV": 3.76}, "fit": "3 cells of BaTiO₃(110) on 2 of NbBO₄(100), with [1-10] along [001], in 68.2 Å² and 249 atoms; the film is strained by +2.6% and −2.5% in the plane and +0.3% along its normal", "values": {"valence_offset_eV": -0.36, "conduction_offset_eV": -1.38, "work_of_separation_J_per_m2": 1.87, "shortest_distance_across_A": 2.01, "interface_dipole_eV": -2.15, "alignment": "staggered (type II), with the lower conduction edge in BaTiO₃ and the higher valence edge in NbBO₄"}, "standard_errors": {"valence_offset_eV": 0.06, "conduction_offset_eV": 0.06, "interface_dipole_eV": 0.06}, "definitions": {"valence_offset_eV": "The film's valence edge less the substrate's.", "conduction_offset_eV": "The film's conduction edge less the substrate's.", "work_of_separation_J_per_m2": "The energy to part the interface into two relaxed slabs, with the film still strained.", "shortest_distance_across_A": "The shortest distance between an atom of the substrate and one of the film.", "interface_dipole_eV": "How far joining raises the film's levels against the substrate's, from where a common vacuum level puts them.", "standard_errors": "Rough allowances for tied endings, a field in a slab, charge in r²SCAN's bands or a semimetal's gap on the k-mesh. They aren't statistical, and leave out the method's own error."}, "search": ["the learned potential PET-MAD, with D3's dispersion, relaxed 32 placings, and has a work of separation of 1.88 J/m² for this one", "NbBO₄ ends, before relaxing and in one cell of its face, in O₂, Nb₂B₂O₄ at 1.1 Å, O₂ at 2.2 Å", "BaTiO₃ ends, before relaxing and in one cell of its face, in O, BaTiO at 1.4 Å, O₂ at 2.8 Å (the cut goes through a plane of O₂, and leaves it partly filled, with O)"], "other_endings": [], "bonding": "shortest distance across 2.01 Å (O–Nb, the film's atom first); contacts within 1.17 times their covalent radii and 0.7 Å of both atoms' shortest: O–Nb 4.4 per nm² at 2.01–2.09 Å, Ba–O 10.3 per nm² at 2.49–2.90 Å, Ti–O 2.9 per nm² at 2.50–2.63 Å, Ba–B 2.9 per nm² at 3.24–3.27 Å", "structure": {"cell_A": [[5.482, 0.0, 0.0], [0.0, 12.432, 0.0], [0.0, 0.0, 51.2]], "symbols": "O O Nb Nb B B O O O O O O O O Nb Nb B B O O O O O O O O Nb Nb B B O O O O O O O O Nb Nb B B O O O O O O O O Nb Nb B B O O O O O O O O Nb Nb B B O O O O O O O O Nb Nb B B O O O O O O O O Nb Nb B B O O O O O O O O Nb Nb B B O O O O O O O O Nb Nb B B O O O O O O O O Nb Nb B B O O O O O O O O Nb Nb B B O O O O O O O Ba Ti O O O Ba Ti O O O Ba Ti O O O Ba Ti O O O Ba Ti O O O Ba Ti O O O Ba Ti O O O Ba Ti O O O Ba Ti O O O Ba Ti O O O Ba Ti O O O Ba Ti O O O Ba Ti O O O Ba Ti O O O Ba Ti O O O Ba Ti O O O Ba Ti O O O Ba Ti O O O Ba Ti O O O Ba Ti O O O Ba Ti O O", "substrate_atoms": 144, "positions_from_the_learned_potential_A": [[4.4, 3.11, 6.63], [5.2, 0.0, 6.63], [1.28, 12.43, 7.75], [2.83, 3.11, 7.75], [5.46, 3.1, 7.59], [4.13, 12.43, 7.6], [0.99, 2.02, 7.58], [3.12, 1.08, 7.58], [0.99, 4.19, 7.57], [3.12, 5.13, 7.57], [5.02, 12.43, 8.85], [4.58, 3.11, 8.85], [1.77, 12.43, 9.71], [2.35, 3.11, 9.71], [4.12, 3.11, 10.83], [5.47, 0.0, 10.83], [2.74, 12.43, 10.83], [1.38, 3.11, 10.83], [3.69, 5.1, 10.84], [0.42, 4.22, 10.84], [3.69, 1.11, 10.83], [0.42, 2.0, 10.84], [2.33, 3.11, 11.94], [1.78, 0.0, 11.94], [4.52, 3.11, 12.82], [5.07, 0.0, 12.82], [1.37, 0.0, 13.93], [2.74, 3.11, 13.93], [0.0, 3.11, 13.93], [4.11, 0.0, 13.93], [0.96, 2.0, 13.93], [3.15, 1.11, 13.93], [0.96, 4.22, 13.93], [3.15, 5.11, 13.93], [5.07, 0.0, 15.05], [4.52, 3.11, 15.05], [1.78, 0.0, 15.93], [2.33, 3.11, 15.93], [4.11, 3.11, 17.04], [0.0, 0.0, 17.04], [2.74, 0.0, 17.04], [1.37, 3.11, 17.04], [3.7, 5.11, 17.04], [0.41, 4.22, 17.04], [3.7, 1.11, 17.04], [0.41, 2.0, 17.04], [2.33, 3.11, 18.15], [1.78, 0.0, 18.15], [4.52, 3.11, 19.04], [5.07, 0.0, 19.04], [1.37, 0.01, 20.18], [2.75, 3.11, 20.19], [5.47, 3.11, 20.18], [4.12, 0.0, 20.17], [0.96, 2.0, 20.18], [3.16, 1.11, 20.17], [0.96, 4.21, 20.18], [3.16, 5.1, 20.17], [5.09, 0.02, 21.27], [4.52, 3.1, 21.3], [1.78, 0.04, 22.19], [2.35, 3.1, 22.27], [4.11, 3.12, 23.37], [0.03, 12.38, 23.33], [2.72, 12.36, 23.31], [1.38, 3.1, 23.39], [3.71, 5.15, 23.45], [0.41, 4.24, 23.3], [3.7, 1.06, 23.48], [0.4, 1.97, 23.31], [2.2, 3.11, 24.58], [1.83, 6.41, 24.43], [4.4, 9.32, 6.63], [5.2, 6.22, 6.63], [1.28, 6.21, 7.75], [2.83, 9.32, 7.75], [5.46, 9.32, 7.59], [4.13, 6.21, 7.6], [0.99, 8.24, 7.58], [3.12, 7.3, 7.58], [0.99, 10.41, 7.57], [3.12, 11.34, 7.57], [5.02, 6.21, 8.85], [4.58, 9.32, 8.85], [1.77, 6.21, 9.71], [2.35, 9.33, 9.71], [4.12, 9.32, 10.83], [5.47, 6.22, 10.83], [2.74, 6.22, 10.83], [1.38, 9.32, 10.83], [3.69, 11.32, 10.84], [0.42, 10.44, 10.84], [3.69, 7.33, 10.83], [0.42, 8.21, 10.84], [2.33, 9.32, 11.94], [1.78, 6.22, 11.94], [4.52, 9.32, 12.82], [5.07, 6.22, 12.82], [1.37, 6.22, 13.93], [2.74, 9.32, 13.93], [0.0, 9.32, 13.93], [4.11, 6.22, 13.93], [0.96, 8.21, 13.93], [3.15, 7.33, 13.93], [0.96, 10.44, 13.93], [3.15, 11.32, 13.93], [5.07, 6.22, 15.05], [4.52, 9.32, 15.05], [1.78, 6.22, 15.93], [2.33, 9.32, 15.93], [4.11, 9.32, 17.04], [0.0, 6.22, 17.04], [2.74, 6.22, 17.04], [1.37, 9.32, 17.04], [3.7, 11.32, 17.04], [0.41, 10.44, 17.04], [3.7, 7.33, 17.04], [0.41, 8.21, 17.04], [2.33, 9.32, 18.15], [1.78, 6.22, 18.15], [4.52, 9.32, 19.04], [5.07, 6.22, 19.04], [1.37, 6.2, 20.18], [2.73, 9.32, 20.1], [0.03, 9.32, 20.08], [4.13, 6.21, 20.17], [0.95, 8.21, 20.1], [3.16, 7.32, 20.16], [0.95, 10.44, 20.1], [3.16, 11.33, 20.16], [5.09, 6.2, 21.27], [4.53, 9.33, 21.18], [1.79, 6.18, 22.18], [2.3, 9.32, 22.02], [4.12, 9.32, 23.04], [0.05, 6.26, 23.35], [2.73, 6.29, 23.29], [1.43, 9.33, 23.21], [3.7, 11.29, 23.09], [0.43, 10.4, 23.2], [3.72, 7.36, 23.09], [0.43, 8.25, 23.21], [2.47, 9.33, 24.22], [1.81, 12.25, 24.45], [4.77, 7.24, 44.57], [3.43, 5.25, 43.61], [0.47, 7.4, 43.28], [0.74, 9.26, 43.36], [2.17, 7.21, 42.12], [4.83, 7.26, 41.88], [0.62, 5.27, 40.56], [3.29, 7.43, 40.61], [3.36, 9.25, 40.62], [4.75, 7.24, 39.18], [2.01, 7.25, 39.2], [3.34, 5.27, 37.77], [0.56, 7.42, 37.77], [0.64, 9.25, 37.78], [2.01, 7.24, 36.36], [4.75, 7.25, 36.38], [0.6, 5.27, 34.95], [3.3, 7.42, 34.95], [3.38, 9.25, 34.96], [4.75, 7.24, 33.54], [2.01, 7.25, 33.56], [3.34, 5.27, 32.13], [0.56, 7.42, 32.13], [0.64, 9.25, 32.14], [2.0, 7.25, 30.69], [4.74, 7.25, 30.74], [0.6, 5.26, 29.34], [3.31, 7.39, 29.31], [3.37, 9.22, 29.3], [4.78, 7.22, 27.93], [2.1, 7.21, 27.82], [3.3, 5.18, 26.3], [0.56, 7.32, 26.59], [0.63, 9.12, 26.48], [4.95, 6.83, 25.18], [4.77, 11.39, 44.57], [3.43, 9.39, 43.61], [0.47, 11.55, 43.28], [0.74, 0.97, 43.36], [2.17, 11.35, 42.12], [4.83, 11.41, 41.88], [0.62, 9.42, 40.56], [3.29, 11.57, 40.61], [3.36, 0.96, 40.62], [4.75, 11.39, 39.18], [2.01, 11.39, 39.2], [3.34, 9.42, 37.77], [0.56, 11.56, 37.77], [0.64, 0.96, 37.78], [2.01, 11.39, 36.36], [4.75, 11.39, 36.38], [0.6, 9.42, 34.95], [3.3, 11.56, 34.95], [3.38, 0.96, 34.96], [4.75, 11.39, 33.54], [2.01, 11.39, 33.56], [3.34, 9.42, 32.13], [0.56, 11.56, 32.13], [0.64, 0.96, 32.14], [2.0, 11.39, 30.67], [4.74, 11.39, 30.73], [0.62, 9.41, 29.29], [3.32, 11.59, 29.31], [3.36, 0.95, 29.31], [4.82, 11.42, 27.93], [2.12, 11.38, 27.78], [3.39, 9.41, 26.53], [0.56, 11.75, 26.6], [0.65, 1.11, 26.71], [4.9, 11.72, 25.2], [4.77, 3.1, 44.57], [3.43, 1.11, 43.61], [0.47, 3.26, 43.28], [0.74, 5.12, 43.36], [2.17, 3.07, 42.12], [4.83, 3.12, 41.88], [0.62, 1.13, 40.56], [3.29, 3.28, 40.61], [3.36, 5.1, 40.62], [4.75, 3.1, 39.18], [2.01, 3.1, 39.2], [3.34, 1.13, 37.77], [0.56, 3.28, 37.77], [0.64, 5.1, 37.78], [2.01, 3.1, 36.36], [4.75, 3.1, 36.38], [0.6, 1.13, 34.95], [3.3, 3.28, 34.95], [3.38, 5.1, 34.96], [4.75, 3.1, 33.54], [2.01, 3.1, 33.56], [3.34, 1.13, 32.13], [0.56, 3.28, 32.13], [0.64, 5.1, 32.14], [2.0, 3.1, 30.72], [4.74, 3.1, 30.76], [0.61, 1.16, 29.38], [3.3, 3.3, 29.31], [3.36, 5.12, 29.33], [4.78, 3.11, 28.0], [2.09, 3.08, 27.89], [3.3, 1.16, 26.3], [0.52, 3.25, 26.63], [0.67, 5.02, 26.68], [4.69, 3.11, 25.28]], "relaxed_positions_A": [[4.4, 3.11, 6.63], [5.2, 0.0, 6.63], [1.28, 12.43, 7.75], [2.83, 3.11, 7.75], [5.46, 3.1, 7.59], [4.13, 12.43, 7.6], [0.99, 2.02, 7.58], [3.12, 1.08, 7.58], [0.99, 4.19, 7.57], [3.12, 5.13, 7.57], [5.02, 12.43, 8.85], [4.58, 3.11, 8.85], [1.77, 12.43, 9.71], [2.35, 3.11, 9.71], [4.12, 3.11, 10.83], [5.47, 0.0, 10.83], [2.74, 12.43, 10.83], [1.38, 3.11, 10.83], [3.69, 5.1, 10.84], [0.42, 4.22, 10.84], [3.69, 1.11, 10.83], [0.42, 2.0, 10.84], [2.33, 3.11, 11.94], [1.78, 0.0, 11.94], [4.52, 3.11, 12.82], [5.07, 0.0, 12.82], [1.37, 0.0, 13.93], [2.74, 3.11, 13.93], [0.0, 3.11, 13.93], [4.11, 0.0, 13.93], [0.96, 2.0, 13.93], [3.15, 1.11, 13.93], [0.96, 4.22, 13.93], [3.15, 5.11, 13.93], [5.07, 0.0, 15.05], [4.52, 3.11, 15.05], [1.78, 0.0, 15.93], [2.33, 3.11, 15.93], [4.11, 3.11, 17.04], [0.0, 0.0, 17.04], [2.74, 0.0, 17.04], [1.37, 3.11, 17.04], [3.7, 5.11, 17.04], [0.41, 4.22, 17.04], [3.7, 1.11, 17.04], [0.41, 2.0, 17.04], [2.33, 3.11, 18.15], [1.78, 0.0, 18.15], [4.52, 3.11, 19.04], [5.07, 0.0, 19.04], [1.37, 0.01, 20.17], [2.74, 3.11, 20.18], [5.47, 3.11, 20.18], [4.12, 0.0, 20.17], [0.96, 2.0, 20.18], [3.16, 1.11, 20.18], [0.96, 4.21, 20.18], [3.16, 5.1, 20.18], [5.09, 0.01, 21.28], [4.52, 3.1, 21.3], [1.78, 0.04, 22.2], [2.35, 3.1, 22.27], [4.1, 3.12, 23.36], [0.03, 12.39, 23.32], [2.72, 12.36, 23.32], [1.38, 3.1, 23.39], [3.71, 5.15, 23.46], [0.41, 4.23, 23.31], [3.7, 1.07, 23.49], [0.4, 1.98, 23.32], [2.2, 3.11, 24.58], [1.83, 6.4, 24.43], [4.4, 9.32, 6.63], [5.2, 6.22, 6.63], [1.28, 6.21, 7.75], [2.83, 9.32, 7.75], [5.46, 9.32, 7.59], [4.13, 6.21, 7.6], [0.99, 8.24, 7.58], [3.12, 7.3, 7.58], [0.99, 10.41, 7.57], [3.12, 11.34, 7.57], [5.02, 6.21, 8.85], [4.58, 9.32, 8.85], [1.77, 6.21, 9.71], [2.35, 9.33, 9.71], [4.12, 9.32, 10.83], [5.47, 6.22, 10.83], [2.74, 6.22, 10.83], [1.38, 9.32, 10.83], [3.69, 11.32, 10.84], [0.42, 10.44, 10.84], [3.69, 7.33, 10.83], [0.42, 8.21, 10.84], [2.33, 9.32, 11.94], [1.78, 6.22, 11.94], [4.52, 9.32, 12.82], [5.07, 6.22, 12.82], [1.37, 6.22, 13.93], [2.74, 9.32, 13.93], [0.0, 9.32, 13.93], [4.11, 6.22, 13.93], [0.96, 8.21, 13.93], [3.15, 7.33, 13.93], [0.96, 10.44, 13.93], [3.15, 11.32, 13.93], [5.07, 6.22, 15.05], [4.52, 9.32, 15.05], [1.78, 6.22, 15.93], [2.33, 9.32, 15.93], [4.11, 9.32, 17.04], [0.0, 6.22, 17.04], [2.74, 6.22, 17.04], [1.37, 9.32, 17.04], [3.7, 11.32, 17.04], [0.41, 10.44, 17.04], [3.7, 7.33, 17.04], [0.41, 8.21, 17.04], [2.33, 9.32, 18.15], [1.78, 6.22, 18.15], [4.52, 9.32, 19.04], [5.07, 6.22, 19.04], [1.37, 6.21, 20.17], [2.73, 9.32, 20.1], [0.03, 9.32, 20.09], [4.13, 6.22, 20.17], [0.95, 8.21, 20.1], [3.16, 7.32, 20.16], [0.95, 10.44, 20.11], [3.16, 11.33, 20.16], [5.09, 6.21, 21.27], [4.53, 9.32, 21.18], [1.79, 6.19, 22.18], [2.3, 9.32, 22.02], [4.13, 9.32, 23.05], [0.05, 6.25, 23.34], [2.73, 6.29, 23.3], [1.43, 9.33, 23.2], [3.7, 11.3, 23.09], [0.42, 10.4, 23.2], [3.72, 7.35, 23.09], [0.42, 8.26, 23.21], [2.48, 9.33, 24.21], [1.8, 12.25, 24.46], [4.79, 7.25, 44.56], [3.44, 5.25, 43.6], [0.49, 7.4, 43.27], [0.76, 9.26, 43.35], [2.18, 7.21, 42.11], [4.85, 7.26, 41.86], [0.63, 5.27, 40.55], [3.31, 7.43, 40.6], [3.38, 9.25, 40.6], [4.77, 7.25, 39.17], [2.03, 7.25, 39.19], [3.36, 5.27, 37.76], [0.58, 7.42, 37.76], [0.65, 9.25, 37.76], [2.03, 7.25, 36.35], [4.77, 7.25, 36.36], [0.62, 5.27, 34.94], [3.32, 7.42, 34.94], [3.39, 9.25, 34.94], [4.77, 7.25, 33.53], [2.03, 7.25, 33.54], [3.36, 5.27, 32.12], [0.58, 7.42, 32.11], [0.65, 9.25, 32.12], [2.01, 7.25, 30.68], [4.76, 7.25, 30.72], [0.62, 5.26, 29.33], [3.33, 7.39, 29.3], [3.38, 9.23, 29.29], [4.8, 7.23, 27.93], [2.12, 7.21, 27.81], [3.31, 5.18, 26.29], [0.57, 7.32, 26.57], [0.64, 9.12, 26.47], [4.95, 6.84, 25.19], [4.79, 11.39, 44.56], [3.44, 9.39, 43.6], [0.49, 11.55, 43.27], [0.76, 0.97, 43.35], [2.18, 11.35, 42.11], [4.85, 11.41, 41.86], [0.63, 9.42, 40.55], [3.31, 11.57, 40.6], [3.38, 0.96, 40.6], [4.77, 11.39, 39.17], [2.03, 11.39, 39.19], [3.36, 9.42, 37.76], [0.58, 11.56, 37.76], [0.65, 0.96, 37.76], [2.03, 11.39, 36.35], [4.77, 11.39, 36.36], [0.62, 9.42, 34.94], [3.32, 11.56, 34.94], [3.39, 0.96, 34.94], [4.77, 11.39, 33.53], [2.03, 11.39, 33.54], [3.36, 9.42, 32.12], [0.58, 11.56, 32.11], [0.65, 0.96, 32.12], [2.01, 11.39, 30.66], [4.76, 11.39, 30.72], [0.63, 9.41, 29.28], [3.34, 11.59, 29.3], [3.38, 0.95, 29.3], [4.85, 11.42, 27.93], [2.14, 11.38, 27.77], [3.4, 9.41, 26.52], [0.58, 11.75, 26.58], [0.66, 1.11, 26.71], [4.89, 11.72, 25.2], [4.79, 3.1, 44.56], [3.44, 1.11, 43.6], [0.49, 3.26, 43.27], [0.76, 5.12, 43.35], [2.18, 3.07, 42.11], [4.85, 3.12, 41.86], [0.63, 1.13, 40.55], [3.31, 3.28, 40.6], [3.38, 5.1, 40.6], [4.77, 3.1, 39.17], [2.03, 3.1, 39.19], [3.36, 1.13, 37.76], [0.58, 3.28, 37.76], [0.65, 5.11, 37.76], [2.03, 3.1, 36.35], [4.77, 3.1, 36.36], [0.62, 1.13, 34.94], [3.32, 3.28, 34.94], [3.39, 5.11, 34.94], [4.77, 3.1, 33.53], [2.03, 3.1, 33.54], [3.36, 1.13, 32.12], [0.58, 3.28, 32.11], [0.65, 5.11, 32.12], [2.02, 3.1, 30.7], [4.75, 3.1, 30.75], [0.62, 1.16, 29.37], [3.32, 3.3, 29.29], [3.37, 5.12, 29.32], [4.8, 3.11, 28.0], [2.1, 3.09, 27.87], [3.31, 1.17, 26.29], [0.52, 3.25, 26.6], [0.68, 5.02, 26.67], [4.68, 3.12, 25.28]], "largest_force_eV_per_A": 0.044}, "notes_on_the_results": {"warnings": ["The slab of BaTiO₃ carries a field, by which its levels are put 0.40 eV lower at the interface than in its middle. The values are less sure for that.", "In the slab of BaTiO₃, the elements' potentials have shifted from the bulk's by amounts that differ by 0.35 eV, and their mean places its edges.", "BaTiO₃'s bare levels, and so the dipole, are those of its partly filled plane, and may be far from a real surface's. So may the line-up, where the crystals hardly bond."]}, "run_times": ["structure search with the learned potential PET-MAD and D3 (249 atoms): 923 s on 16 vCPUs (AMD EPYC).", "r²SCAN+rVV10 potentials and edges of a bulk crystal in our DFT code, 2 runs (5 to 12 atoms): 6 to 7 s each on 16 vCPUs (AMD EPYC, Intel Xeon).", "HSE06 band edges of a bulk crystal in our DFT code, 2 runs (5 to 12 atoms): 11 to 14 s each on 16 vCPUs (AMD EPYC, Intel Xeon).", "r²SCAN+rVV10 relaxation of a slab in our DFT code, 3 runs (105 to 249 atoms): 132 to 2,466 s each on 16 vCPUs (Intel Xeon).", "r²SCAN+rVV10 single point of a slab in our DFT code, 3 runs (105 to 249 atoms): 59 to 316 s each on 16 vCPUs (Intel Xeon)."]}